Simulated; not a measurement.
{"subject": "Diffusion of Al as an interstitial, or on a site beside an interstitial Si atom, at charge +1, along the Σ5 (210)[001] symmetric tilt boundary of Si (diamond)", "series": ["Interstitials diffusing along the Σ5 (210)[001] symmetric tilt boundary of Si (diamond), in which the moving element or its charge changes", "Diffusion of Al as an interstitial, or on a site beside an interstitial Si atom, at charge +1, along grain boundaries of Si (diamond), in which the boundary changes"], "method": "Plane-wave PAW r²SCAN, at a cutoff of 300 eV, with no spin–orbit coupling, zero-point energy, tunnelling or entropy. The periodic cell has 144 sites and one defect, 10.2 Å from its images. Its size is fixed, as are the atoms at its second boundary, 14.6 Å away. The perfect crystal's cell has 216 sites, and meshes that are about as dense. A learned potential proposed the defect's forms and the hops between them, some of several atoms at once, within about 4.5 Å of the boundary. An optimiser of ours then relaxed on r²SCAN's forces the forms that might be lowest, and the forms and saddles of the lowest routes, aiming at 0.03 eV/Å, on 5 k-points and with a Gaussian smearing of 0.01 eV. Those runs had no spin. For some lesser hop it found only a path that stays under the route's top, and no saddle. Each relaxed hop was traced from end to end, in steps that move no atom by more than about 0.7 Å, so a short one may have no points but its ends and its top. No frequencies were calculated. Each energy is a single point on 5 k-points, with a search for lower electronic states, extrapolated from a smearing of 0.01 eV. In the hybrids that search is the program's lighter one. The other methods are such single points on r²SCAN's deciding structures, on 5 k-points, scaled to their own volume of Si: HSE06 (300 eV, lengths × 0.999), DD-PBE0 (300 eV, lengths × 1.0024) and PBEsol (300 eV, lengths × 0.9978). Lengths, charges and moments are r²SCAN's. DD-PBE0 is a dielectric-dependent hybrid, whose share of exact exchange, 0.085, is one over r²SCAN's electronic permittivity of the host. The cell's charge is fixed, on a uniform background, with no correction for its images. Levels are means over the k-points, counted from the perfect crystal's valence edge. One with little share near the defect is the host's. The cell's charge bends the bands, and so shifts them by tenths of an eV or more. A route is a chain of hops that carries Al on without end, at least partly along the named direction, and its migration barrier is its highest point over that defect's lowest form. A guest and its vacancy or extra atom travel together, within about half the cell's width, so routes on which they part are left out. Each migration barrier counts from the lowest state in its own cell, so where the boundary binds the mover it can have a higher one than the crystal and still carry more.", "known_errors": "In random cases with a gap, a second search, twice as hard and on another potential, changed the easiest direction's value by 0.14 eV on average (10% of the mean value), and by over 0.1 eV in 2 of 12, and the other direction's by 0.05 eV on average (3% of the mean value), and by over 0.1 eV in 1 of 10. In tests, mostly of metals' grain boundaries, a new search in a cell of about twice the area changed the easiest direction's value by 0.15 eV on average (8% of the mean value), and by over 0.1 eV in 7 of 12, and the other direction's by 0.13 eV on average (6% of the mean value), and by over 0.1 eV in 3 of 11. One ordered boundary or interface at 0 K isn't a real one, which is more disordered and has many routes.", "lab_check": "Too few measurements could be compared to pass or fail our migration barriers in semiconductors. The mean error of r²SCAN was 1.39 eV for 5 activation energies of guests in polycrystalline Si, two of them of one guest (51% of their size, with 4 of ours too low). A dopant's measured one includes the cost of forming the defect that carries it, which a migration barrier doesn't. Counted instead from the dopant on its site, as we did only afterwards, As's two values are 30 and 33% too low.", "clean_boundary": {"method": "r²SCAN", "crystal": "diamond", "sigma": 5, "disorientation_deg": 36.87, "energy_J_m2": 0.424, "excess_volume_A": 0.03, "work_of_separation_J_m2": 2.96, "roomiest_hole_radius_A": 2.53, "roomiest_hole_radius_in_the_bulk_A": 2.36, "repeat_in_coincidence_cells": 1, "found_by": "A search of 1,396 trials on interatomic potentials, ranked by the learned PET-MAD, varied the grains' slide, the boundary's number of atoms and its repeat, at the crystal's composition. r²SCAN relaxed the lowest candidates, and this is the lowest of those that ended soundly, or the simplest that ties with it."}, "gap_of_the_perfect_crystal_eV": {"r²SCAN": 0.77, "HSE06": 1.13, "DD-PBE0": 0.99, "PBEsol": 0.47}, "doubts": ["Some of these results are doubtful; see the notes after them."], "in_the_perfect_crystal": [{"defect": "Al as an interstitial, or on a site beside an interstitial Si atom", "searched": {"PET-MAD": {"starts": 78, "forms": 3, "paths": 33}, "r²SCAN": {"forms": 3, "paths": 1, "further_tops_looked_at": 1}}, "forms": [{"form": "A", "Al": {"neighbours_A": {"Si": [2.48, 2.48, 2.48, 2.48, 2.76, 2.76, 2.76, 2.76, 2.77, 2.77]}, "next_atom_beyond_those_A": 4.53, "Voronoi_volume_A3": 15.8, "from_the_nearest_Si_site_A": 2.35, "Bader_charge_e": 1.63}, "levels": {"r²SCAN": {"highest_filled": {"eV": 0.26, "share_near_the_defect": 0.41}, "lowest_empty": {"eV": 0.91, "share_near_the_defect": 0.12}}, "HSE06": {"highest_filled": {"eV": 0.42, "share_near_the_defect": 0.43}, "lowest_empty": {"eV": 1.27, "share_near_the_defect": 0.12}}}, "over_the_lowest_form_eV": {"r²SCAN": 0.0}}, {"form": "B", "Al": {"neighbours_A": {"Si": [2.35, 2.37, 2.56, 2.56, 2.56]}, "next_atom_beyond_those_A": 3.67, "Voronoi_volume_A3": 21.0, "from_the_nearest_Si_site_A": 0.33, "Bader_charge_e": 1.9}, "Si_atom_farthest_off_a_site": {"neighbours_A": {"Al": [2.37], "Si": [2.58, 2.58, 2.58, 2.59, 2.59, 2.59, 2.96, 2.96, 2.96]}, "next_atom_beyond_those_A": 4.36, "Voronoi_volume_A3": 16.0, "from_the_nearest_Si_site_A": 2.03}, "Al_to_that_A": 2.37, "host_atoms_well_off_their_sites": 1, "levels": {"r²SCAN": {"highest_filled": {"eV": -0.17, "share_near_the_defect": 0.05}, "lowest_empty": {"eV": 0.88, "share_near_the_defect": 0.19}}}, "over_the_lowest_form_eV": {"r²SCAN": 0.49}}], "main_hops": [{"hop": 1, "between_forms": ["A", "B"], "atoms_that_move_A": [["Al", 2.27], ["Si", 2.0]], "Al_at_the_top": {"neighbours_A": {"Si": [2.4, 2.51, 2.62, 2.71, 2.71, 2.72, 2.72, 2.98, 2.98]}, "next_atom_beyond_those_A": 3.27, "Voronoi_volume_A3": 17.6, "moment_muB": 0.15}, "levels": {"r²SCAN": {"highest_filled": {"eV": 0.17, "share_near_the_defect": 0.51}, "lowest_empty": {"eV": 0.54, "share_near_the_defect": 0.55}}, "HSE06": {"highest_filled": {"eV": 0.34, "share_near_the_defect": 0.54}, "lowest_empty": {"eV": 0.84, "share_near_the_defect": 0.57}}}, "top_over_its_two_ends_eV": {"r²SCAN": [1.21, 0.71]}, "top_over_the_lowest_form_eV": {"r²SCAN": 1.21}}], "lowest_route_in_any_direction": {"hops_in_a_repeat": 2, "repeat_A": 3.85, "highest_hop": 1, "migration_barrier_eV": {"r²SCAN": 1.21, "HSE06": 1.22, "DD-PBE0": 1.2, "PBEsol": 1.17}}}], "at_the_boundary": [{"defect": "Al as an interstitial, or on a site beside an interstitial Si atom", "searched": {"PET-MAD": {"starts": 173, "forms": 50, "paths": 264}, "r²SCAN": {"forms": 24, "paths": 7, "further_tops_looked_at": 14}}, "forms": [{"form": "A", "Al": {"height_A": 0.72, "neighbours_A": {"Si": [2.58, 2.62, 2.66, 2.68, 2.72, 2.74, 2.76, 2.88, 3.02, 3.07, 3.35]}, "next_atom_beyond_those_A": 4.13, "Voronoi_volume_A3": 18.4, "from_the_nearest_Si_site_A": 2.45}, "levels": {"r²SCAN": {"highest_filled": {"eV": 0.05, "share_near_the_defect": 0.47}, "lowest_empty": {"eV": 0.9, "share_near_the_defect": 0.29}}, "HSE06": {"highest_filled": {"eV": 0.15, "share_near_the_defect": 0.5}, "lowest_empty": {"eV": 1.26, "share_near_the_defect": 0.28}}}, "over_the_lowest_form_eV": {"r²SCAN": 0.0}}, {"form": "B", "Al": {"height_A": 1.48, "neighbours_A": {"Si": [2.5, 2.54, 2.59, 2.62, 2.62, 2.68, 2.92, 2.93, 3.11]}, "next_atom_beyond_those_A": 3.25, "Voronoi_volume_A3": 18.2, "from_the_nearest_Si_site_A": 2.42}, "levels": {"r²SCAN": {"highest_filled": {"eV": 0.05, "share_near_the_defect": 0.43}, "lowest_empty": {"eV": 0.88, "share_near_the_defect": 0.28}}}, "over_the_lowest_form_eV": {"r²SCAN": 0.18}}, {"form": "C", "Al": {"height_A": 0.01, "neighbours_A": {"Si": [2.54, 2.55, 2.58, 2.59, 2.6, 2.61, 2.79, 2.8, 3.0, 3.02]}, "next_atom_beyond_those_A": 4.09, "Voronoi_volume_A3": 17.7, "from_the_nearest_Si_site_A": 2.41}, "levels": {"r²SCAN": {"highest_filled": {"eV": 0.1, "share_near_the_defect": 0.43}, "lowest_empty": {"eV": 0.78, "share_near_the_defect": 0.44}}}, "over_the_lowest_form_eV": {"r²SCAN": 0.41}}, {"form": "D", "Al": {"height_A": 0.32, "neighbours_A": {"Si": [2.33, 2.36, 2.5, 2.57]}, "next_atom_beyond_those_A": 2.94, "Voronoi_volume_A3": 20.9, "from_the_nearest_Si_site_A": 0.62}, "Si_atom_farthest_off_a_site": {"height_A": 0.79, "neighbours_A": {"Al": [2.36], "Si": [2.42, 2.49, 2.63, 2.67]}, "next_atom_beyond_those_A": 2.96, "Voronoi_volume_A3": 18.6, "from_the_nearest_Si_site_A": 1.77}, "Al_to_that_A": 2.36, "host_atoms_well_off_their_sites": 1, "levels": {"r²SCAN": {"highest_filled": {"eV": -0.28, "share_near_the_defect": 0.13}, "lowest_empty": {"eV": 0.8, "share_near_the_defect": 0.39}}}, "over_the_lowest_form_eV": {"r²SCAN": 0.64}}, {"form": "E", "Al": {"height_A": 2.47, "neighbours_A": {"Si": [2.45, 2.47, 2.48, 2.49, 2.67, 2.68, 2.73, 2.75, 2.84, 2.86]}, "next_atom_beyond_those_A": 4.0, "Voronoi_volume_A3": 15.6, "from_the_nearest_Si_site_A": 2.26}, "levels": {"r²SCAN": {"highest_filled": {"eV": 0.35, "share_near_the_defect": 0.43}, "lowest_empty": {"eV": 0.94, "share_near_the_defect": 0.24}}}, "over_the_lowest_form_eV": {"r²SCAN": 0.87}}], "main_hops": [{"hop": 1, "between_forms": ["B", "C"], "atoms_that_move_A": [["Al", 1.88]], "Al_at_the_top": {"height_A": 0.6, "neighbours_A": {"Si": [2.46, 2.5, 2.51, 2.69, 2.7, 2.72, 2.78, 3.0]}, "next_atom_beyond_those_A": 3.32, "Voronoi_volume_A3": 18.3}, "levels": {"r²SCAN": {"highest_filled": {"eV": 0.07, "share_near_the_defect": 0.49}, "lowest_empty": {"eV": 0.66, "share_near_the_defect": 0.52}}, "HSE06": {"highest_filled": {"eV": 0.16, "share_near_the_defect": 0.51}, "lowest_empty": {"eV": 1.02, "share_near_the_defect": 0.52}}}, "top_over_its_two_ends_eV": {"r²SCAN": [0.42, 0.2]}, "top_over_the_lowest_form_eV": {"r²SCAN": 0.6}}, {"hop": 2, "between_forms": ["D", "E"], "atoms_that_move_A": [["Al", 2.24], ["Si", 1.73]], "Al_at_the_top": {"height_A": 1.96, "neighbours_A": {"Si": [2.42, 2.46, 2.57, 2.6, 2.66, 2.7, 2.71]}, "next_atom_beyond_those_A": 3.04, "Voronoi_volume_A3": 17.4, "moment_muB": 0.13}, "levels": {"r²SCAN": {"highest_filled": {"eV": 0.18, "share_near_the_defect": 0.55}, "lowest_empty": {"eV": 0.6, "share_near_the_defect": 0.5}}, "HSE06": {"highest_filled": {"eV": 0.34, "share_near_the_defect": 0.57}, "lowest_empty": {"eV": 0.89, "share_near_the_defect": 0.52}}}, "top_over_its_two_ends_eV": {"r²SCAN": [0.76, 0.53]}, "top_over_the_lowest_form_eV": {"r²SCAN": 1.4}}, {"hop": 3, "between_forms": ["one that isn't listed", "E"], "atoms_that_move_A": [["Al", 2.67], ["Si", 2.01]], "Al_at_the_top": {"height_A": 2.18, "neighbours_A": {"Si": [2.38, 2.4, 2.5, 2.64, 2.74, 2.78, 2.83, 2.95, 3.03]}, "next_atom_beyond_those_A": 3.41, "Voronoi_volume_A3": 17.3}, "levels": {"r²SCAN": {"highest_filled": {"eV": 0.16, "share_near_the_defect": 0.62}, "lowest_empty": {"eV": 0.61, "share_near_the_defect": 0.54}}, "HSE06": {"highest_filled": {"eV": 0.27, "share_near_the_defect": 0.65}, "lowest_empty": {"eV": 0.94, "share_near_the_defect": 0.54}}}, "top_over_the_lowest_form_eV": {"r²SCAN": 1.44}}], "lowest_route_along_[001]": {"hops_in_a_repeat": 5, "repeat_A": {"[001]": 5.44, "[1-20]": 0.0}, "highest_hop": 1, "migration_barrier_eV": {"r²SCAN": 0.6, "HSE06": 0.61, "DD-PBE0": 0.59, "PBEsol": 0.56}}, "lowest_route_along_[1-20]": {"hops_in_a_repeat": 5, "repeat_A": {"[001]": 2.72, "[1-20]": 6.09}, "highest_hop": 3, "migration_barrier_eV": {"r²SCAN": 1.44, "HSE06": 1.55, "DD-PBE0": 1.49, "PBEsol": 1.51}}}], "result": {"in the perfect crystal": {"migration_barrier_eV": {"r²SCAN": 1.21, "HSE06": 1.22, "DD-PBE0": 1.2, "PBEsol": 1.17}}, "along [001]": {"migration_barrier_eV": {"r²SCAN": 0.6, "HSE06": 0.61, "DD-PBE0": 0.59, "PBEsol": 0.56}}, "along [1-20]": {"migration_barrier_eV": {"r²SCAN": 1.44, "HSE06": 1.55, "DD-PBE0": 1.49, "PBEsol": 1.51}}, "easiest_direction_less_the_perfect_crystal_eV": {"r²SCAN": -0.6, "HSE06": -0.6, "DD-PBE0": -0.62, "PBEsol": -0.61}, "agreement": "The methods agree on the sign. In r²SCAN, HSE06, DD-PBE0 and PBEsol the migration barrier is lower along the boundary. They span 0.02 eV, or 3% of the largest. A charged cell gives no segregation energy, so this doesn't say whether the boundary carries more or less than the crystal. A barrier can be higher only because the defect is bound.", "log10_rates": {"about": "The common logarithm of (kT/h) exp(−E/kT), per second, with that migration barrier as E. The prefactor is assumed, and entropies and correlation are left out, so it may be off by a few powers of ten. It's for a defect that is already there.", "at_400_C": {"easiest direction": {"r²SCAN": 8.7, "HSE06": 8.6, "DD-PBE0": 8.7, "PBEsol": 9.0, "spread": 0.4}, "perfect crystal": {"r²SCAN": 4.1, "HSE06": 4.0, "DD-PBE0": 4.2, "PBEsol": 4.4, "spread": 0.4}}, "at_1000_C": {"easiest direction": {"r²SCAN": 11.0, "HSE06": 11.0, "DD-PBE0": 11.1, "PBEsol": 11.2, "spread": 0.2}, "perfect crystal": {"r²SCAN": 8.6, "HSE06": 8.6, "DD-PBE0": 8.7, "PBEsol": 8.8, "spread": 0.2}}}}, "structures": {"of": "Al as an interstitial, or on a site beside an interstitial Si atom, at the boundary, relaxed in r²SCAN", "cell_A": [[8.1664, 6.0868, 0.0], [-8.1664, 6.0868, 0.0], [0.0, 0.0, 29.2771]], "boundary_at_z_A": 14.64, "symbols": "Si Si Si Si Si Si Si Si Si Si Si Si Si Si Si Si Si Si Si Si Si Si Si Si Si Si Si Si Si Si Si Si Si Si Si Si Si Si Si Si Si Si Si Si Si Si Si Si Si Si Si Si Si Si Si Si Si Si Si Si Si Si Si Si Si Si Si Si Si Si Si Si Si Si Si Si Si Si Si Si Si Si Si Si Si Si Si Si Si Si Si Si Si Si Si Si Si Si Si Si Si Si Si Si Si Si Si Si Si Si Si Si Si Si Si Si Si Si Si Si Si Si Si Si Si Si Si Si Si Si Si Si Si Si Si Si Si Si Si Si Si Si Si Si Al", "lowest_form_A": [[2.72, 2.88, 0.0], [-0.91, 4.26, 0.76], [0.48, 0.05, 1.11], [1.75, 1.85, 1.86], [3.69, 1.85, 27.41], [4.97, 0.05, 28.17], [0.91, 4.26, 28.52], [0.0, 8.96, 0.0], [-3.63, 10.34, 0.76], [-2.25, 6.14, 1.11], [-0.97, 7.94, 1.86], [0.97, 7.94, 27.41], [2.25, 6.14, 28.17], [-1.81, 10.34, 28.52], [5.44, 8.96, 0.0], [1.81, 10.34, 0.76], [3.2, 6.14, 1.11], [4.47, 7.94, 1.86], [6.42, 7.94, 27.41], [7.69, 6.14, 28.17], [3.63, 10.34, 28.52], [0.38, 3.62, 2.58], [1.78, 5.49, 2.95], [3.14, 1.2, 3.64], [-0.99, 3.03, 4.36], [3.1, 4.89, 4.82], [1.76, 0.6, 5.47], [0.41, 2.41, 6.14], [1.75, 4.28, 6.66], [3.1, -0.01, 7.31], [4.47, 1.8, 7.95], [3.13, 3.67, 8.47], [-0.96, 5.48, 9.14], [0.38, 1.18, 9.79], [1.74, 3.04, 10.26], [0.42, 4.86, 10.98], [4.49, 0.59, 11.66], [3.09, 2.46, 12.04], [-1.05, 4.14, 12.72], [-2.28, 6.02, 13.53], [1.82, 1.82, 13.87], [-0.01, 3.18, 14.63], [3.63, 1.82, 15.4], [2.34, 6.07, 15.83], [0.98, 4.25, 16.5], [2.35, 2.46, 17.23], [0.94, 0.6, 17.6], [-0.4, 4.89, 18.3], [3.71, 3.06, 19.02], [-0.37, 1.2, 19.49], [0.97, 5.49, 20.13], [2.32, 3.67, 20.8], [0.97, 1.81, 21.32], [2.34, 0.0, 21.97], [-1.75, 4.29, 22.62], [-0.41, 2.42, 23.13], [3.68, 0.61, 23.81], [2.34, 4.89, 24.45], [0.99, 3.03, 24.92], [2.3, 1.21, 25.63], [-1.78, 5.49, 26.33], [-0.38, 3.62, 26.7], [-2.35, 9.7, 2.58], [-0.95, 11.58, 2.95], [0.42, 7.29, 3.64], [-3.71, 9.11, 4.36], [0.38, 10.98, 4.83], [-0.97, 6.68, 5.46], [-2.32, 8.5, 6.14], [-0.97, 10.36, 6.66], [0.38, 6.08, 7.3], [1.74, 7.89, 7.92], [0.4, 9.75, 8.48], [-3.68, 11.56, 9.14], [-2.34, 7.27, 9.78], [-0.98, 9.13, 10.27], [-2.31, 10.95, 10.98], [1.81, 6.68, 11.64], [0.39, 8.54, 12.06], [-3.7, 10.31, 12.76], [-4.96, 12.12, 13.52], [-0.93, 7.95, 13.89], [-2.76, 9.32, 14.66], [0.96, 7.98, 15.44], [-0.47, 12.12, 15.75], [-1.75, 10.32, 16.52], [-0.38, 8.55, 17.25], [-1.77, 6.68, 17.61], [-3.12, 10.96, 18.32], [0.99, 9.15, 19.02], [-3.1, 7.28, 19.49], [-1.75, 11.57, 20.14], [-0.4, 9.76, 20.81], [-1.75, 7.89, 21.32], [-0.38, 6.09, 21.97], [-4.47, 10.37, 22.62], [-3.13, 8.51, 23.13], [0.96, 6.69, 23.81], [-0.38, 10.98, 24.45], [-1.74, 9.12, 24.92], [-0.42, 7.3, 25.63], [-4.5, 11.58, 26.33], [-3.1, 9.7, 26.7], [3.1, 9.7, 2.58], [4.5, 11.58, 2.94], [5.87, 7.29, 3.64], [1.74, 9.12, 4.35], [5.82, 10.98, 4.82], [4.48, 6.69, 5.46], [3.13, 8.5, 6.13], [4.47, 10.37, 6.66], [5.83, 6.08, 7.3], [7.2, 7.88, 7.95], [5.85, 9.75, 8.47], [1.76, 11.56, 9.15], [3.1, 7.28, 9.72], [4.43, 9.14, 10.22], [3.13, 10.96, 10.97], [7.22, 6.66, 11.67], [5.75, 8.47, 12.0], [1.75, 10.32, 12.77], [0.46, 12.12, 13.53], [4.54, 7.91, 13.89], [2.76, 9.33, 14.63], [6.34, 7.91, 15.42], [4.98, 12.12, 15.76], [3.7, 10.32, 16.52], [5.08, 8.58, 17.25], [3.72, 6.71, 17.7], [2.3, 10.97, 18.3], [6.45, 9.15, 19.03], [2.34, 7.3, 19.53], [3.68, 11.57, 20.13], [5.04, 9.77, 20.8], [3.7, 7.9, 21.35], [5.06, 6.09, 21.98], [0.98, 10.37, 22.62], [2.32, 8.51, 23.15], [6.41, 6.69, 23.81], [5.06, 10.98, 24.45], [3.71, 9.12, 24.93], [5.02, 7.3, 25.64], [0.95, 11.58, 26.33], [2.34, 9.71, 26.7], [0.57, 5.76, 13.92]], "top_of_the_easiest_route_A": [[2.72, 2.88, 0.0], [-0.91, 4.26, 0.76], [0.48, 0.05, 1.11], [1.75, 1.85, 1.86], [3.69, 1.85, 27.41], [4.97, 0.05, 28.17], [0.91, 4.26, 28.52], [0.0, 8.96, 0.0], [-3.63, 10.34, 0.76], [-2.25, 6.14, 1.11], [-0.97, 7.94, 1.86], [0.97, 7.94, 27.41], [2.25, 6.14, 28.17], [-1.81, 10.34, 28.52], [5.44, 8.96, 0.0], [1.81, 10.34, 0.76], [3.2, 6.14, 1.11], [4.47, 7.94, 1.86], [6.42, 7.94, 27.41], [7.69, 6.14, 28.17], [3.63, 10.34, 28.52], [0.38, 3.62, 2.58], [1.78, 5.49, 2.95], [3.15, 1.21, 3.64], [-0.98, 3.02, 4.36], [3.11, 4.89, 4.83], [1.77, 0.6, 5.46], [0.41, 2.41, 6.14], [1.76, 4.27, 6.66], [3.12, -0.01, 7.3], [4.49, 1.79, 7.95], [3.14, 3.65, 8.47], [-0.92, 5.46, 9.16], [0.39, 1.18, 9.79], [1.77, 3.03, 10.26], [0.47, 4.85, 11.0], [4.55, 0.56, 11.67], [3.12, 2.41, 12.05], [-2.22, 6.0, 13.54], [1.78, 1.63, 13.85], [-0.07, 3.1, 14.69], [3.6, 1.84, 15.38], [2.28, 6.15, 15.79], [0.99, 4.25, 16.5], [2.33, 2.46, 17.23], [0.91, 0.61, 17.59], [-0.43, 4.9, 18.3], [3.69, 3.06, 19.01], [-0.4, 1.2, 19.48], [0.94, 5.49, 20.13], [2.3, 3.68, 20.8], [0.95, 1.81, 21.32], [2.32, 0.01, 21.97], [-1.77, 4.29, 22.62], [-0.42, 2.42, 23.13], [3.67, 0.61, 23.81], [2.33, 4.9, 24.45], [0.98, 3.03, 24.91], [2.29, 1.21, 25.63], [-1.78, 5.49, 26.33], [-0.38, 3.62, 26.7], [-2.34, 9.7, 2.58], [-0.94, 11.57, 2.95], [0.43, 7.29, 3.64], [-3.7, 9.11, 4.36], [0.39, 10.98, 4.82], [-0.95, 6.68, 5.47], [-2.3, 8.49, 6.14], [-0.96, 10.36, 6.66], [0.4, 6.08, 7.31], [1.77, 7.89, 7.94], [0.42, 9.75, 8.46], [-3.68, 11.56, 9.12], [-2.32, 7.26, 9.78], [-0.97, 9.12, 10.24], [-2.28, 10.95, 10.92], [1.8, 6.68, 11.64], [0.38, 8.53, 12.03], [-3.66, 10.36, 12.75], [-4.87, 12.29, 13.48], [-0.92, 7.91, 13.86], [-2.73, 9.3, 14.62], [0.88, 7.97, 15.4], [-0.53, 12.1, 15.75], [-1.8, 10.31, 16.52], [-0.4, 8.57, 17.24], [-1.79, 6.7, 17.6], [-3.17, 10.97, 18.31], [0.96, 9.17, 19.02], [-3.12, 7.29, 19.48], [-1.78, 11.58, 20.13], [-0.42, 9.77, 20.81], [-1.77, 7.9, 21.32], [-0.4, 6.1, 21.97], [-4.49, 10.38, 22.61], [-3.14, 8.51, 23.13], [0.95, 6.7, 23.81], [-0.39, 10.99, 24.45], [-1.74, 9.12, 24.91], [-0.43, 7.3, 25.63], [-4.5, 11.58, 26.33], [-3.1, 9.71, 26.7], [3.1, 9.7, 2.58], [4.5, 11.58, 2.95], [5.87, 7.29, 3.64], [1.74, 9.11, 4.36], [5.83, 10.98, 4.83], [4.49, 6.68, 5.46], [3.14, 8.5, 6.14], [4.49, 10.37, 6.66], [5.84, 6.08, 7.3], [7.2, 7.88, 7.96], [5.87, 9.76, 8.47], [1.77, 11.56, 9.15], [3.13, 7.28, 9.78], [4.47, 9.16, 10.25], [3.14, 10.96, 10.98], [7.2, 6.68, 11.65], [5.85, 8.58, 12.03], [1.73, 10.3, 12.75], [0.35, 12.0, 13.51], [4.57, 8.08, 13.88], [2.7, 9.36, 14.65], [6.27, 7.89, 15.47], [4.97, 12.13, 15.75], [3.67, 10.35, 16.52], [5.02, 8.59, 17.28], [3.66, 6.72, 17.68], [2.28, 10.99, 18.3], [6.42, 9.17, 19.03], [2.31, 7.3, 19.52], [3.66, 11.59, 20.13], [5.02, 9.78, 20.81], [3.68, 7.91, 21.34], [5.04, 6.1, 21.97], [0.96, 10.38, 22.62], [2.3, 8.52, 23.14], [6.39, 6.7, 23.81], [5.05, 10.99, 24.46], [3.7, 9.12, 24.92], [5.01, 7.3, 25.63], [0.94, 11.58, 26.33], [2.34, 9.71, 26.7], [-0.92, 4.21, 12.79], [2.15, 4.09, 14.04]]}, "notes_on_the_results": {"doubts": ["For Al as an interstitial, or on a site beside an interstitial Si atom, in the perfect crystal: the final single point at its highest point in any direction is magnetic, which lowers it by 0.11 eV in r²SCAN, and it wasn't relaxed in that state."]}, "run_times": ["search for forms and paths on the learned potential PET-MAD (145 atoms): 1,964 s on 16 vCPUs (AMD EPYC).", "r²SCAN relaxations of forms, paths and saddles in the DFT code, 70 runs (145 to 217 atoms): 92 to 1,448 s each on 8 vCPUs (AMD EPYC, Intel Xeon).", "search for forms and paths on the learned potential PET-MAD, 8 runs (145 to 217 atoms): 3 to 1,611 s each on 8 vCPUs (AMD EPYC, Intel Xeon).", "r²SCAN single point, with a search for lower electronic states, in the DFT code, 13 runs (144 to 217 atoms): 147 to 1,112 s each on 8 vCPUs (AMD EPYC).", "HSE06 stresses of the perfect crystal, for its lattice, in the DFT code (2 atoms): 7 s on 16 vCPUs (AMD EPYC).", "HSE06 single point, with a search for lower electronic states, in the DFT code, 7 runs (144 to 217 atoms): 17 to 41 s each on one H200.", "r²SCAN electronic permittivity of the perfect crystal (2 atoms): 3 s on 16 vCPUs (AMD EPYC).", "DD-PBE0 stresses of the perfect crystal, for its lattice, in the DFT code (2 atoms): 12 s on 16 vCPUs (AMD EPYC).", "DD-PBE0 single point, with a search for lower electronic states, in the DFT code, 6 runs (144 to 217 atoms): 19 to 45 s each on one H200.", "DD-PBE0 single point, with a search for lower electronic states, in the DFT code, 2 runs (145 to 217 atoms): 24 to 31 s each on one H100.", "PBEsol stresses of the perfect crystal, for its lattice, in the DFT code (2 atoms): 3 s on 16 vCPUs (AMD EPYC).", "PBEsol single point, with a search for lower electronic states, in the DFT code, 8 runs (144 to 217 atoms): 118 to 697 s each on 8 vCPUs (AMD EPYC).", "r²SCAN band edges of the perfect crystal (2 atoms): 3 s on 16 vCPUs (AMD EPYC).", "HSE06 band edges of the perfect crystal (2 atoms): 5 s on 16 vCPUs (AMD EPYC).", "DD-PBE0 band edges of the perfect crystal (2 atoms): 5 s on 16 vCPUs (AMD EPYC).", "PBEsol band edges of the perfect crystal (2 atoms): 3 s on 16 vCPUs (AMD EPYC).", "HSE06 single point, with a search for lower electronic states, in the DFT code (216 atoms): 27 s on one H100."]}